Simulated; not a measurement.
{"material": "Fm-3m Pt(100) on I4/mcm KN₃(112)", "family": "metals on semiconductors and insulators", "design": {"substrate": "KN3", "film": "Pt", "fit": 1}, "method": "One abrupt interface between two stoichiometric slabs in vacuum, at 0 K, with the film strained to the substrate. Each crystal was relaxed beforehand in r²SCAN+rVV10 in VASP. The learned potential PET-MAD ranked its faces and endings, and with D3 chose the arrangement, and but for a ferromagnet set the film's thinning and inner displacements and each slab's far face, which DFT holds as they are. r²SCAN+rVV10 in our DFT code (PAW, 480 eV, dipole correction) relaxed up to 6 Å on each side of the interface, and the same atoms of each slab alone, for up to three pairs of endings. The values are those of the pair with the highest work of separation less what its two cuts cost in the potential. Band edges are those of the unstrained bulk crystals in HSE06, plus any spin–orbit shift from r²SCAN in VASP, lined up by the atoms' potentials in each slab's middle, and followed to the interface along any field there.", "check_against_measurements": {"summary": "The barriers were compared with published measurements on 249 pairs, whatever face was measured and with a pair's two barriers related by its measured gap, and were 0.45 eV off for electrons and 0.53 for holes (root mean square), with the largest misses on wide gaps. Their differences between two substrates under one metal beat predicting none, though for electrons only narrowly without the gaps of over 5 eV, but those between two metals on one substrate didn't: they were 0.44 eV off against 0.38, though 70% of those measured at 0.2 eV or more had the right sign. The works were compared with those of 62 pairs, mostly from liquid drops on ceramics or glass and then raised by 28% (the median by which the solid metals' calculated surface energies exceed their liquids' measured surface tensions), and were 0.76 J/m² too high on average, most of all on nitrides, SiC and diamond, and their differences were worse than predicting none (1.04 against 0.54 J/m²). The dipole is unchecked. Where two metals' barriers were calculated to differ by 0.65 eV or more, the measured difference was typically a third of that, so a ranking of metals is the calculation's, and may not hold in real contacts. The 25 electron barriers that were calculated at 0.6 eV or less, with 1.5 eV or more for holes, were 0.5 eV too low on average. About a fifth of the library was added after this comparison: most of its magnets, ordered alloys and semimetals, every crystal of over 24 atoms, and those with Pr, Nd or a noble gas. Eleven electron barriers with those metals, seven of them Cr's, were then 0.77 eV off, or 0.43 without Cr on BN, which was 2.2 eV too low. Three more were stopped unfinished.", "properties": {"electron barrier": {"bar": "missed, with an error in a change of substrate of 0.63 eV, against a bar of 0.40 and 1.31 for predicting no change", "least_change_taken_as_resolved": "0.65 eV"}, "hole barrier": {"bar": "missed, with an error in a change of substrate of 0.80 eV, against a bar of 0.40 and 1.71 for predicting no change", "least_change_taken_as_resolved": "0.8 eV"}}, "failed": {"a barrier's change between two metals on one substrate": "an error of 0.44 eV, against a bar of 0.40 and 0.38 for predicting no change", "work of separation": "an error in a change of 1.04 J/m², against a bar of 0.45 and 0.54 for predicting no change"}}, "known_limit": "Against measurements of liquid metals on crystals with a gap, this method's works of separation did worse than predicting no change. They are those of ideal, clean faces, and can be many times the measured ones, above all on diamond, SiC and nitrides.", "warnings": ["Nothing tests whether the two crystals would react, or whether this interface could be grown. Other faces, endings or oxygen contents can give very different values."], "substrate": {"formula": "KN3", "space_group": "I4/mcm", "lattice_lengths_A": [6.058, 6.058, 6.907], "face": "(112)", "cells_in_the_ending": 1, "outer_planes_before_relaxing": "N, K₂N₄ at 0.7 Å, N at 1.5 Å, N at 2.7 Å", "hse06_gap_eV": 5.52, "spin_orbit_coupling_included": false, "bare_ionisation_energy_eV": 5.5, "bare_electron_affinity_eV": -0.02}, "film": {"formula": "Pt", "space_group": "Fm-3m", "lattice_lengths_A": [3.935, 3.935, 3.935], "face": "(100)", "cells_in_the_ending": 1, "outer_planes_before_relaxing": "Pt, Pt at 2.0 Å", "bare_work_function_eV": 5.81}, "fit": "6 cells of Pt(100) on 1 of KN₃(112), with [011] along [11-1], in 47.1 Å² and 92 atoms; the film is strained by +2.6% and −1.1% in the plane and −1.2% along its normal", "values": {"electron_barrier_eV": 2.98, "hole_barrier_eV": 2.54, "work_of_separation_J_per_m2": 0.8, "shortest_distance_across_A": 2.1, "interface_dipole_eV": 2.85}, "standard_errors": {}, "definitions": {"electron_barrier_eV": "The substrate's conduction edge less the Fermi level.", "hole_barrier_eV": "The Fermi level less the substrate's valence edge.", "work_of_separation_J_per_m2": "The energy to part the interface into two relaxed slabs, with the film still strained.", "shortest_distance_across_A": "The shortest distance between an atom of the substrate and one of the film.", "interface_dipole_eV": "How far joining raises the film's levels against the substrate's, from where a common vacuum level puts them."}, "search": ["the learned potential PET-MAD, with D3's dispersion, relaxed 32 placings, and has a work of separation of 0.79 J/m² for this one", "KN₃ ends, before relaxing and in one cell of its face, in N, K₂N₄ at 0.7 Å, N at 1.5 Å, N at 2.7 Å"], "other_endings": [], "bonding": "shortest distance across 2.10 Å (Pt–N, the film's atom first); contacts within 1.17 times their covalent radii and 0.7 Å of both atoms' shortest: Pt–N 4.2 per nm² at 2.10–2.14 Å, Pt–K 10.6 per nm² at 3.14–3.78 Å", "structure": {"cell_A": [[5.503, 0.0, 0.0], [0.0, 8.568, 0.0], [0.0, 0.0, 43.2]], "symbols": "N K K N N N N N N K K N N N N N N K K N N N N N N K K N N N N N N K K N N N N N N K K N N N N N N K K N N N N N Pt Pt Pt Pt Pt Pt Pt Pt Pt Pt Pt Pt Pt Pt Pt Pt Pt Pt Pt Pt Pt Pt Pt Pt Pt Pt Pt Pt Pt Pt Pt Pt Pt Pt Pt Pt", "substrate_atoms": 56, "positions_from_the_learned_potential_A": [[0.66, 6.43, 6.98], [2.35, 8.49, 7.54], [2.35, 4.36, 7.55], [5.17, 6.43, 7.6], [5.14, 2.14, 7.58], [5.13, 0.97, 7.58], [5.14, 3.32, 7.57], [4.17, 6.43, 8.22], [2.66, 2.14, 9.37], [4.56, 4.3, 10.22], [4.55, 8.56, 10.22], [1.78, 2.14, 10.16], [1.81, 6.42, 10.23], [1.81, 5.25, 10.23], [1.8, 7.6, 10.23], [0.9, 2.14, 10.94], [4.92, 6.43, 12.19], [1.25, -0.0, 12.93], [1.25, 4.28, 12.93], [4.0, 6.43, 12.93], [4.0, 2.14, 12.93], [4.0, 0.96, 12.93], [4.0, 3.32, 12.93], [3.08, 6.43, 13.67], [1.59, 2.14, 14.88], [3.42, 4.28, 15.62], [3.42, -0.0, 15.62], [0.67, 2.14, 15.62], [0.67, 6.43, 15.62], [0.67, 5.24, 15.62], [0.67, 7.61, 15.62], [5.25, 2.14, 16.36], [3.76, 6.43, 17.56], [0.08, -0.0, 18.31], [0.08, 4.28, 18.31], [2.84, 6.43, 18.31], [2.84, 2.14, 18.31], [2.84, 0.96, 18.31], [2.84, 3.32, 18.31], [1.92, 6.43, 19.05], [0.44, 2.12, 20.32], [2.32, 4.27, 20.98], [2.3, 0.01, 20.97], [5.04, 2.11, 21.07], [5.06, 6.43, 21.04], [5.05, 5.25, 21.03], [5.06, 7.6, 21.04], [4.14, 2.1, 21.82], [2.62, 6.45, 22.96], [4.41, 8.5, 23.77], [4.51, 4.31, 23.76], [1.71, 6.44, 23.7], [1.57, 2.22, 23.94], [1.41, 1.12, 24.38], [1.73, 3.3, 23.56], [0.77, 6.44, 24.4], [2.18, 8.14, 36.22], [0.81, 0.99, 34.33], [2.18, 8.13, 32.4], [0.81, 0.98, 30.46], [2.16, 8.14, 28.48], [0.77, 1.09, 26.44], [2.18, 5.28, 36.22], [0.81, 6.71, 34.33], [2.18, 5.28, 32.4], [0.8, 6.72, 30.46], [2.15, 5.32, 28.55], [0.76, 6.76, 26.46], [2.18, 2.42, 36.22], [0.81, 3.85, 34.33], [2.18, 2.42, 32.4], [0.8, 3.85, 30.46], [2.17, 2.4, 28.57], [0.79, 3.87, 26.7], [4.94, 8.14, 36.22], [3.56, 0.99, 34.33], [4.93, 8.13, 32.4], [3.57, 0.98, 30.46], [4.97, 8.14, 28.45], [3.54, 1.04, 26.66], [4.94, 5.28, 36.22], [3.56, 6.71, 34.33], [4.93, 5.28, 32.4], [3.56, 6.72, 30.46], [4.93, 5.33, 28.54], [3.52, 6.69, 26.64], [4.94, 2.42, 36.22], [3.56, 3.85, 34.33], [4.93, 2.42, 32.4], [3.56, 3.85, 30.48], [4.95, 2.38, 28.53], [3.53, 3.86, 26.74]], "relaxed_positions_A": [[0.66, 6.43, 6.98], [2.35, 8.49, 7.54], [2.35, 4.36, 7.55], [5.17, 6.43, 7.6], [5.14, 2.14, 7.58], [5.13, 0.97, 7.58], [5.14, 3.32, 7.57], [4.17, 6.43, 8.22], [2.66, 2.14, 9.37], [4.56, 4.3, 10.22], [4.55, 8.56, 10.22], [1.78, 2.14, 10.16], [1.81, 6.42, 10.23], [1.81, 5.25, 10.23], [1.8, 7.6, 10.23], [0.9, 2.14, 10.94], [4.92, 6.43, 12.19], [1.25, 0.0, 12.93], [1.25, 4.28, 12.93], [4.0, 6.43, 12.93], [4.0, 2.14, 12.93], [4.0, 0.96, 12.93], [4.0, 3.32, 12.93], [3.08, 6.43, 13.67], [1.59, 2.14, 14.88], [3.42, 4.28, 15.62], [3.42, 0.0, 15.62], [0.67, 2.14, 15.62], [0.67, 6.43, 15.62], [0.67, 5.24, 15.62], [0.67, 7.61, 15.62], [5.25, 2.14, 16.36], [3.76, 6.43, 17.56], [0.08, 0.0, 18.31], [0.08, 4.28, 18.31], [2.84, 6.43, 18.31], [2.84, 2.14, 18.31], [2.84, 0.96, 18.31], [2.84, 3.32, 18.31], [1.92, 6.43, 19.05], [0.39, 2.14, 20.26], [2.29, 4.28, 20.95], [2.26, 0.05, 20.99], [5.0, 2.11, 21.03], [5.02, 6.44, 21.01], [5.01, 5.27, 20.99], [5.02, 7.62, 21.03], [4.11, 2.09, 21.79], [2.52, 6.45, 22.85], [4.32, 8.47, 23.79], [4.43, 4.31, 23.75], [1.64, 6.46, 23.62], [1.43, 2.2, 23.86], [1.26, 1.12, 24.34], [1.6, 3.24, 23.37], [0.71, 6.46, 24.34], [2.21, 8.09, 36.22], [0.84, 0.95, 34.33], [2.21, 8.09, 32.4], [0.84, 0.91, 30.47], [2.19, 8.07, 28.46], [0.84, 1.0, 26.43], [2.21, 5.23, 36.22], [0.84, 6.66, 34.33], [2.21, 5.23, 32.4], [0.83, 6.68, 30.47], [2.18, 5.27, 28.57], [0.81, 6.54, 26.44], [2.21, 2.38, 36.22], [0.84, 3.8, 34.33], [2.21, 2.37, 32.4], [0.83, 3.8, 30.47], [2.2, 2.33, 28.59], [0.82, 3.78, 26.74], [4.96, 8.09, 36.22], [3.59, 0.95, 34.33], [4.96, 8.09, 32.4], [3.59, 0.92, 30.46], [5.0, 8.08, 28.44], [3.59, 0.99, 26.65], [4.96, 5.23, 36.22], [3.59, 6.66, 34.33], [4.96, 5.23, 32.4], [3.59, 6.68, 30.46], [4.96, 5.28, 28.57], [3.56, 6.61, 26.62], [4.96, 2.38, 36.22], [3.59, 3.8, 34.33], [4.96, 2.37, 32.4], [3.59, 3.8, 30.48], [4.98, 2.32, 28.57], [3.56, 3.8, 26.73]], "largest_force_eV_per_A": 0.159}, "run_times": ["structure search with the learned potential PET-MAD and D3 (92 atoms): 185 s on 16 vCPUs (AMD EPYC).", "r²SCAN+rVV10 potentials and edges of a bulk crystal in our DFT code (8 atoms): 4 s on 16 vCPUs (AMD EPYC).", "HSE06 band edges of a bulk crystal in our DFT code (8 atoms): 11 s on 16 vCPUs (AMD EPYC).", "r²SCAN+rVV10 relaxation of a slab in our DFT code, 3 runs (36 to 92 atoms): 30 to 658 s each on 16 vCPUs (AMD EPYC, Intel Xeon).", "r²SCAN+rVV10 single point of a slab in our DFT code, 3 runs (36 to 92 atoms): 31 to 290 s each on 16 vCPUs (AMD EPYC, Intel Xeon)."]}